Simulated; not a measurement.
{"formula": "Cs8At3Br4", "space_group": "C2/m", "property": "Bader charges", "method": {"name": "r²SCAN+rVV10, with Bader's analysis of the density", "program": "our DFT code", "known_error": "In our tests on over 100 crystals, our DFT code's and VASP's mean charges of an element differed by 0.01 e in the median, and by about 0.3 e at most, in perchlorates, where our DFT code's match a calculation with all the electrons."}, "notes": ["Sites are numbered by element in the order of the structure's list, and are given only where an element's atoms differ by 0.05 e or more.", "A Bader charge is not an oxidation state: in a salt it's usually smaller, and in an alloy it also counts how the atoms share the space.", "Our own script averages the atoms' charges, and gives any maximum of the density on a bond between two like atoms of a non-metal or metalloid to those atoms.", "Electrons between the atoms, as in an electride, count as an atom's unless the density has a maximum there.", "The values leave out spin–orbit coupling.", "The remaining notes are on the crystal's structure and ground state.", "Nearly all the compounds of At from which the hull is built are copies of like elements' compounds, so a missing competing phase is likelier than usual.", "Spin–orbit coupling, left out unless a result names it, is strong in At. In our r²SCAN tests it raised four astatides' formation energies by 0.2 eV per At atom, lowered KAtF₄'s by as much, and narrowed the astatides' gaps by up to 0.9 eV.", "r²SCAN+rVV10 can give a metal moments that are too large, or that the real one lacks, and can choose the wrong order."], "caution": "The crystal's structure or ground state is in some doubt; see the notes after the results.", "structure": {"cell": {"a": 15.092, "b": 15.068, "c": 10.643, "beta": 134.97}, "sites": [["Cs", "4g", 0, 0.2582, 0], ["Cs", "4h", 0, 0.2549, 0.5], ["Cs", "4i", 0.2654, 0, 0.5173], ["Cs", "4i", 0.2616, 0, 0.0081], ["At", "2a", 0, 0, 0], ["At", "4f", 0.25, 0.25, 0.5], ["Br", "2b", 0, 0.5, 0], ["Br", "2d", 0, 0.5, 0.5], ["Br", "4e", 0.25, 0.25, 0]], "relaxed_in": "r²SCAN+rVV10", "starting_structure": "a guess, made by putting other elements into another crystal's structure, with its cell estimated from like compounds, by learned potentials and a fit to DFT's volumes"}, "values": {"mean_charges_e": {"Cs": 0.78, "At": -0.8, "Br": -0.86}, "charges_of_unlike_sites_e": {"Cs1": 0.81, "Cs2": 0.77, "Cs3": 0.76, "Cs4": 0.78}, "mean_basin_volumes_Å3": {"Cs": 46.1, "At": 67.9, "Br": 52.6}, "electrons_outside_the_atoms_per_formula_unit": 0.41}, "ground_state": {"method": "r²SCAN+rVV10", "program": "our DFT code", "energy_above_hull_meV_per_atom": 72, "magnetic_order": "ferromagnetic", "kind_of_order_is_decided_in_this_method": false}, "notes_on_the_results": {"notes": ["The density has maxima away from the nuclei, whose 0.41 electrons per formula unit belong to no atom.", "The basins leave out 8% of the cell, where the density is under 0.001 electrons per bohr³ or belongs to no atom.", "The remaining notes are on the crystal's structure and ground state.", "The magnetic order is undecided, since a rougher run with opposed spins, which are slight within the atomic spheres, ended near or below parallel spins and wasn't followed up.", "The ground state's bands, in r²SCAN+rVV10, touch or overlap only slightly, and that functional can close a real gap."]}, "run_times": {"this_property": ["Our DFT code, r²SCAN+rVV10 single point with Bader charges (15 atoms, 5×5×5 k-mesh, spin-polarised): 2.9 min on 16 vCPUs (Intel Xeon)."]}}